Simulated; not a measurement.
{"material": "C2/c ZnSiO₃(110) on I4/mmm Sr₂TiO₄(110)", "family": "junctions of semiconductors and insulators", "design": {"substrate": "Sr2TiO4", "film": "ZnSiO3", "fit": 1}, "method": "One abrupt interface between two stoichiometric slabs in vacuum, at 0 K, with the film strained to the substrate. Indices are on the axes of each space group's standard setting. Each crystal was relaxed beforehand in r²SCAN+rVV10 in VASP. The learned potential PET-MAD ranked its faces and endings, and with D3 chose the arrangement, and but for magnetic metals and some other magnets set the film's thinning and inner displacements and each slab's far face, which DFT holds as they are. r²SCAN+rVV10 in our DFT code (PAW, 480 eV, dipole correction) relaxed up to 6 Å on each side of the interface, and the same atoms of each slab alone, for up to three pairs of endings. The values are those of the pair with the highest work of separation less the cost of its two cuts, which is the potential's less what the bare slabs gain in DFT. Band edges are those of the unstrained bulk crystals in HSE06, plus any spin–orbit shift from r²SCAN in VASP, lined up by the atoms' potentials in each slab's middle, and followed to the interface along any field there.", "check_against_measurements": {"summary": "The valence offsets were compared with published measurements on 103 pairs, whatever face was measured, and the conduction offsets on 40, many of them derived from measured gaps. They were 0.91 and 0.93 eV off (root mean square). Half of the valence offsets were within 0.38 eV, but 19 missed by over 1 eV, and the worst by 3.9 eV. Sorted afterwards, those with a face that is said to be made neutral by a partly filled plane, or with a warning of a field, did no better than predicting no change, and those with a gap of over 6 eV were about 1.2 eV off. The work and the dipole are unchecked. About a fifth of the library was added after this comparison: most of its magnets, ordered alloys and semimetals, every crystal of over 24 atoms, and those with Pr, Nd or a noble gas.", "properties": {"valence offset": {"bar": "missed, with a mean error in a change of 0.92 eV, against a bar of 0.35 and 1.76 for predicting no change", "least_change_taken_as_resolved": "0.95 eV"}, "conduction offset": {"bar": "missed, with a mean error in a change of 0.70 eV, against a bar of 0.35 and 1.42 for predicting no change", "least_change_taken_as_resolved": "0.95 eV"}}}, "known_limit": "Our DFT code often warns that a k-mesh, which is shifted off Γ, lacks the crystal's symmetry. For 107 bulk crystals with that warning, the HSE06 gaps were within 0.1 eV of VASP's. Its effect on the slabs is untested.", "warnings": ["Nothing tests how far the two crystals would react in time, or whether this interface could be grown. Other faces, endings or oxygen contents can give very different values."], "caution": "Some of these results are doubtful; see the notes after them.", "substrate": {"formula": "Sr2TiO4", "space_group": "I4/mmm", "lattice_lengths_A": [3.881, 3.881, 12.579], "face": "(110)", "cells_in_the_ending": 1, "outer_planes_before_relaxing": "O, Sr₂TiO₂ at 1.4 Å, O₂ at 2.7 Å (the cut goes through a plane of O₂, and leaves it partly filled, with O)", "on_the_relaxed_bare_face": "each element's outermost atom lies at a depth of 0.0 Å for O, 1.1 Å for Ti and 1.1 Å for Sr", "hse06_gap_eV": 3.53, "r2scan_rvv10_gap_without_spin_orbit_coupling_eV": 2.43, "spin_orbit_coupling_included": true, "bare_ionisation_energy_eV": 6.52, "bare_electron_affinity_eV": 2.99}, "film": {"formula": "ZnSiO3", "space_group": "C2/c", "lattice_lengths_A": [9.714, 9.108, 5.284], "face": "(110)", "cells_in_the_ending": 1, "outer_planes_before_relaxing": "O, ZnO at 0.5 Å, ZnSiO at 1.2 Å, O at 1.9 Å", "on_the_relaxed_bare_face": "each element's outermost atom lies at a depth of 0.0 Å for O, 0.7 Å for Zn and 1.1 Å for Si", "note": "The lattice lengths are the unstrained crystal's, and the bare levels the strained film's.", "hse06_gap_eV": 5.55, "r2scan_rvv10_gap_without_spin_orbit_coupling_eV": 4.15, "spin_orbit_coupling_included": true, "bare_ionisation_energy_eV": 9.47, "bare_electron_affinity_eV": 3.92}, "fit": "2 cells of ZnSiO₃(110) on 2 of Sr₂TiO₄(110), with [1-10] along [1-1-1], in 69.0 Å² and 218 atoms; the film is strained by +3.8% and −2.0% in the plane and −0.4% along its normal", "values": {"valence_offset_eV": -0.97, "conduction_offset_eV": 1.04, "work_of_separation_J_per_m2": 1.57, "shortest_distance_across_A": 1.93, "interface_dipole_eV": 1.97, "alignment": "straddling (type I), with the lower conduction edge in Sr₂TiO₄ and the higher valence edge in Sr₂TiO₄"}, "standard_errors": {}, "definitions": {"valence_offset_eV": "The film's valence edge less the substrate's.", "conduction_offset_eV": "The film's conduction edge less the substrate's.", "work_of_separation_J_per_m2": "The energy to part the interface into two relaxed slabs, with the film still strained.", "shortest_distance_across_A": "The shortest distance between an atom of the substrate and one of the film.", "interface_dipole_eV": "How far joining raises the film's levels against the substrate's, from where a common vacuum level puts them."}, "search": ["the learned potential PET-MAD, with D3's dispersion, relaxed 32 placings, and has a work of separation of 1.62 J/m² for this one", "Sr₂TiO₄ ends, before relaxing and in one cell of its face, in O, Sr₂TiO₂ at 1.4 Å, O₂ at 2.7 Å (the cut goes through a plane of O₂, and leaves it partly filled, with O)", "ZnSiO₃ ends, before relaxing and in one cell of its face, in O, ZnO at 0.5 Å, ZnSiO at 1.2 Å, O at 1.9 Å"], "other_endings": [], "bonding": "shortest distance across 1.93 Å (Zn–O, the film's atom first); contacts within 1.17 times their covalent radii and 0.7 Å of both atoms' shortest: Zn–O 5.8 per nm² at 1.93–2.01 Å, O–Ti 2.9 per nm² at 1.95–2.58 Å, O–Sr 7.2 per nm² at 2.52–3.03 Å, Si–Sr 1.4 per nm² at 3.27 Å", "structure": {"cell_A": [[2.744, 6.289, 0.0], [-8.233, 6.289, 0.0], [0.0, 0.0, 51.2]], "symbols": "O Sr Sr Ti O O O O Sr Sr Ti O O O O Sr Sr Ti O O O O Sr Sr Ti O O O O Sr Sr Ti O O O O Sr Sr Ti O O O O Sr Sr Ti O O O O Sr Sr Ti O O O O Sr Sr Ti O O O O Sr Sr Ti O O O O Sr Sr Ti O O O O Sr Sr Ti O O O O Sr Sr Ti O O O O Sr Sr Ti O O O O Zn O O Si Zn O O O Si Si O O O Zn Si O O Zn O O Zn O O Si Zn O O O Si Si O O O Zn Si O O Zn O O Zn O O Si Zn O O O Si Si O O O Zn Si O O Zn O O Zn O O Si Zn O O O Si Si O O O Zn Si O O Zn O O Zn O O Si Zn O O O Si Si O O O Zn Si O O Zn O O Zn O O Si Zn O O O Si Si O O O Zn Si O O Zn O", "substrate_atoms": 98, "positions_from_the_learned_potential_A": [[-4.45, 6.29, 6.56], [-0.07, 4.39, 7.69], [-5.56, 8.19, 7.69], [2.47, 6.29, 7.62], [0.15, 1.89, 7.62], [-5.34, 10.69, 7.62], [-6.69, 6.29, 8.91], [-3.97, 6.29, 9.17], [-5.48, 10.76, 10.42], [0.01, 1.82, 10.42], [-5.53, 6.29, 10.36], [-5.46, 8.29, 10.37], [0.03, 4.29, 10.37], [-4.13, 6.29, 11.81], [-6.87, 6.29, 11.72], [-0.0, 4.46, 13.13], [-5.49, 8.12, 13.13], [0.0, 0.0, 13.13], [-0.0, 1.99, 13.13], [-5.49, 10.59, 13.13], [-6.86, 6.29, 14.51], [-4.12, 6.29, 14.51], [-5.49, 10.75, 15.88], [-0.0, 1.83, 15.88], [-5.49, 6.29, 15.88], [-5.49, 8.28, 15.88], [0.0, 4.3, 15.88], [-4.12, 6.29, 17.25], [-6.86, 6.29, 17.25], [-0.0, 4.46, 18.62], [-5.49, 8.12, 18.62], [0.0, 0.0, 18.62], [-0.0, 1.99, 18.62], [-5.49, 10.59, 18.62], [-6.87, 6.26, 20.03], [-4.12, 6.32, 19.98], [-5.48, 10.74, 21.33], [-0.02, 1.8, 21.32], [-5.53, 6.25, 21.43], [-5.57, 8.28, 21.39], [-0.06, 4.31, 21.34], [-4.0, 6.53, 22.7], [-6.77, 6.13, 22.86], [-0.09, 4.4, 23.96], [-5.65, 8.06, 24.07], [2.53, 6.32, 24.21], [-0.09, 1.92, 23.89], [-5.46, 10.54, 24.42], [-4.27, 6.33, 25.32], [1.04, 6.29, 6.56], [-5.55, 4.39, 7.69], [-0.07, 8.19, 7.69], [-3.02, 6.29, 7.62], [-2.59, 8.18, 7.62], [-2.59, 4.4, 7.62], [-1.2, 6.29, 8.91], [1.52, 6.29, 9.17], [-2.73, 4.47, 10.42], [-2.74, 8.11, 10.42], [-0.04, 6.29, 10.36], [0.03, 8.29, 10.37], [-5.46, 4.29, 10.37], [1.36, 6.29, 11.81], [-1.39, 6.29, 11.72], [-5.49, 4.46, 13.13], [-0.0, 8.12, 13.13], [-2.74, 6.29, 13.13], [-2.74, 8.28, 13.13], [-2.74, 4.3, 13.13], [-1.37, 6.29, 14.51], [1.37, 6.29, 14.51], [-2.74, 4.46, 15.88], [-2.74, 8.12, 15.88], [-0.0, 6.29, 15.88], [-0.0, 8.28, 15.88], [-5.49, 4.3, 15.88], [1.37, 6.29, 17.25], [-1.37, 6.29, 17.25], [-5.49, 4.46, 18.62], [-0.0, 8.12, 18.62], [-2.74, 6.29, 18.62], [-2.74, 8.28, 18.62], [-2.74, 4.3, 18.62], [-1.38, 6.31, 20.01], [1.37, 6.27, 19.95], [-2.75, 4.48, 21.28], [-2.72, 8.12, 21.27], [-0.01, 6.31, 21.39], [0.08, 8.28, 21.3], [-5.4, 4.3, 21.34], [1.47, 6.13, 22.62], [-1.23, 6.47, 22.83], [-5.55, 4.39, 24.57], [0.05, 8.28, 24.05], [-2.85, 6.23, 24.12], [-2.37, 8.07, 24.67], [-2.6, 4.44, 23.71], [1.02, 6.18, 25.22], [-3.12, 8.02, 44.64], [-2.67, 9.66, 43.89], [-4.96, 6.0, 44.01], [-0.18, 7.3, 43.24], [-3.78, 7.02, 43.58], [-2.39, 2.87, 42.98], [-2.6, 6.13, 42.84], [-4.14, 3.46, 42.41], [-4.44, 7.97, 42.35], [-1.06, 6.29, 42.33], [-4.32, 4.05, 40.91], [-5.15, 5.47, 40.96], [-1.1, 6.85, 40.81], [-2.78, 4.29, 40.41], [-2.72, 7.32, 39.98], [-5.7, 6.52, 39.79], [-2.32, 9.37, 39.82], [-4.5, 7.49, 39.33], [-4.19, 9.6, 39.09], [-2.27, 2.42, 38.65], [-1.81, 6.89, 38.2], [-1.26, 9.14, 37.76], [-3.69, 4.96, 37.53], [-3.14, 9.38, 37.1], [-2.51, 5.96, 37.05], [-5.49, 5.11, 36.9], [-1.31, 5.1, 36.35], [-3.02, 2.37, 35.99], [-3.14, 6.99, 35.94], [-3.86, 8.45, 35.95], [-2.96, 2.99, 34.5], [-3.68, 4.45, 34.52], [-3.8, 9.07, 34.46], [-5.5, 6.34, 34.1], [-1.32, 6.33, 33.56], [-4.31, 5.48, 33.41], [-0.94, 8.35, 33.36], [-3.13, 6.48, 32.93], [-2.81, 8.59, 32.69], [-5.01, 4.55, 32.25], [-4.55, 9.02, 31.8], [0.12, 8.12, 31.36], [-2.28, 3.96, 31.11], [-1.74, 8.38, 30.63], [-1.1, 4.95, 30.62], [-4.08, 4.14, 30.53], [-4.05, 7.14, 30.09], [-5.73, 4.44, 29.62], [-1.72, 6.0, 29.53], [-2.53, 7.41, 29.58], [-5.65, 4.99, 28.12], [-1.98, 3.64, 28.09], [-2.77, 7.96, 28.07], [-4.02, 5.3, 27.82], [-4.21, 7.31, 26.99], [-2.8, 4.52, 26.97], [-3.55, 10.4, 26.95], [-1.7, 5.48, 26.25], [-1.67, 8.2, 26.53], [-3.53, 3.53, 25.96], [1.0, 4.87, 44.64], [1.45, 6.52, 43.89], [-0.84, 2.85, 44.01], [-4.29, 10.45, 43.24], [0.34, 3.88, 43.58], [-6.51, 6.02, 42.98], [-6.71, 9.27, 42.84], [-0.03, 0.31, 42.41], [-0.33, 4.83, 42.35], [-5.18, 9.44, 42.33], [-0.2, 0.9, 40.91], [-1.03, 2.33, 40.96], [-5.22, 9.99, 40.81], [-6.9, 7.44, 40.41], [1.39, 4.18, 39.98], [-1.58, 3.37, 39.79], [1.8, 6.23, 39.82], [-0.39, 4.35, 39.33], [-0.07, 6.46, 39.09], [-6.38, 5.57, 38.65], [-5.92, 10.03, 38.2], [-5.37, 12.28, 37.76], [0.43, 1.81, 37.53], [0.98, 6.24, 37.1], [-6.63, 9.11, 37.05], [-1.37, 1.97, 36.9], [-5.43, 8.25, 36.35], [-7.13, 5.51, 35.99], [0.98, 3.85, 35.94], [0.26, 5.31, 35.95], [-7.08, 6.13, 34.5], [0.43, 1.3, 34.52], [0.32, 5.92, 34.46], [-1.39, 3.19, 34.1], [-5.44, 9.47, 33.56], [-0.19, 2.33, 33.41], [-5.05, 11.49, 33.36], [0.99, 3.33, 32.93], [1.3, 5.44, 32.69], [-0.89, 1.41, 32.25], [-0.43, 5.87, 31.8], [-4.0, 11.27, 31.36], [-6.42, 7.08, 31.17], [-5.82, 11.53, 30.56], [-5.25, 8.08, 30.66], [0.06, 0.98, 30.52], [0.11, 4.11, 29.93], [-1.51, 1.52, 29.65], [-5.88, 9.09, 29.53], [1.66, 4.28, 29.47], [-1.58, 2.07, 28.14], [-6.36, 6.48, 28.14], [1.64, 4.81, 27.91], [-0.11, 1.9, 27.44], [0.16, 5.71, 26.97], [-7.0, 7.43, 26.97], [0.01, 7.56, 27.36], [-5.8, 8.47, 26.6], [-5.43, 10.45, 26.43], [-7.17, 6.49, 25.67]], "relaxed_positions_A": [[-4.45, 6.29, 6.56], [-0.07, 4.39, 7.69], [-5.56, 8.19, 7.69], [2.47, 6.29, 7.62], [0.15, 1.89, 7.62], [-5.34, 10.69, 7.62], [-6.69, 6.29, 8.91], [-3.97, 6.29, 9.17], [-5.48, 10.76, 10.42], [0.01, 1.82, 10.42], [-5.53, 6.29, 10.36], [-5.46, 8.29, 10.37], [0.03, 4.29, 10.37], [-4.13, 6.29, 11.81], [-6.87, 6.29, 11.72], [0.0, 4.46, 13.13], [-5.49, 8.12, 13.13], [0.0, 0.0, 13.13], [0.0, 1.99, 13.13], [-5.49, 10.59, 13.13], [-6.86, 6.29, 14.51], [-4.12, 6.29, 14.51], [-5.49, 10.75, 15.88], [0.0, 1.83, 15.88], [-5.49, 6.29, 15.88], [-5.49, 8.28, 15.88], [0.0, 4.3, 15.88], [-4.12, 6.29, 17.25], [-6.86, 6.29, 17.25], [0.0, 4.46, 18.62], [-5.49, 8.12, 18.62], [0.0, 0.0, 18.62], [0.0, 1.99, 18.62], [-5.49, 10.59, 18.62], [-6.87, 6.26, 20.04], [-4.12, 6.31, 19.98], [-5.48, 10.74, 21.33], [-0.01, 1.81, 21.32], [-5.53, 6.25, 21.43], [-5.57, 8.28, 21.39], [-0.06, 4.31, 21.35], [-4.0, 6.53, 22.69], [-6.77, 6.14, 22.86], [-0.08, 4.41, 23.93], [-5.66, 8.05, 24.06], [2.55, 6.32, 24.2], [-0.08, 1.93, 23.9], [-5.45, 10.53, 24.41], [-4.27, 6.33, 25.31], [1.04, 6.29, 6.56], [-5.55, 4.39, 7.69], [-0.07, 8.19, 7.69], [-3.02, 6.29, 7.62], [-2.59, 8.18, 7.62], [-2.59, 4.4, 7.62], [-1.2, 6.29, 8.91], [1.52, 6.29, 9.17], [-2.73, 4.47, 10.42], [-2.74, 8.11, 10.42], [-0.04, 6.29, 10.36], [0.03, 8.29, 10.37], [-5.46, 4.29, 10.37], [1.36, 6.29, 11.81], [-1.39, 6.29, 11.72], [-5.49, 4.46, 13.13], [0.0, 8.12, 13.13], [-2.74, 6.29, 13.13], [-2.74, 8.28, 13.13], [-2.74, 4.3, 13.13], [-1.37, 6.29, 14.51], [1.37, 6.29, 14.51], [-2.74, 4.46, 15.88], [-2.74, 8.12, 15.88], [0.0, 6.29, 15.88], [0.0, 8.28, 15.88], [-5.49, 4.3, 15.88], [1.37, 6.29, 17.25], [-1.37, 6.29, 17.25], [-5.49, 4.46, 18.62], [0.0, 8.12, 18.62], [-2.74, 6.29, 18.62], [-2.74, 8.28, 18.62], [-2.74, 4.3, 18.62], [-1.38, 6.31, 20.01], [1.36, 6.28, 19.95], [-2.75, 4.48, 21.28], [-2.71, 8.12, 21.27], [-0.0, 6.31, 21.38], [0.07, 8.29, 21.3], [-5.4, 4.3, 21.35], [1.47, 6.15, 22.62], [-1.24, 6.47, 22.83], [-5.53, 4.38, 24.55], [0.06, 8.28, 24.04], [-2.84, 6.24, 24.1], [-2.36, 8.07, 24.69], [-2.6, 4.44, 23.71], [1.03, 6.17, 25.22], [-3.11, 8.01, 44.64], [-2.65, 9.65, 43.89], [-4.95, 5.98, 44.01], [-0.16, 7.29, 43.24], [-3.77, 7.01, 43.58], [-2.38, 2.86, 42.98], [-2.58, 6.12, 42.85], [-4.13, 3.44, 42.41], [-4.43, 7.96, 42.35], [-1.05, 6.28, 42.33], [-4.31, 4.03, 40.91], [-5.13, 5.46, 40.96], [-1.09, 6.84, 40.81], [-2.77, 4.28, 40.41], [-2.71, 7.31, 39.99], [-5.69, 6.5, 39.79], [-2.31, 9.36, 39.82], [-4.49, 7.48, 39.33], [-4.18, 9.59, 39.09], [-2.26, 2.41, 38.66], [-1.8, 6.87, 38.2], [-1.24, 9.12, 37.76], [-3.67, 4.95, 37.53], [-3.12, 9.37, 37.1], [-2.5, 5.95, 37.05], [-5.48, 5.1, 36.9], [-1.3, 5.09, 36.35], [-3.0, 2.36, 35.99], [-3.12, 6.98, 35.94], [-3.84, 8.44, 35.95], [-2.95, 2.97, 34.5], [-3.67, 4.43, 34.52], [-3.79, 9.06, 34.47], [-5.49, 6.33, 34.11], [-1.31, 6.31, 33.56], [-4.29, 5.46, 33.41], [-0.92, 8.33, 33.36], [-3.12, 6.46, 32.93], [-2.8, 8.57, 32.69], [-5.0, 4.54, 32.25], [-4.54, 9.0, 31.8], [0.13, 8.11, 31.36], [-2.28, 3.95, 31.12], [-1.73, 8.37, 30.64], [-1.1, 4.94, 30.62], [-4.07, 4.12, 30.52], [-4.05, 7.12, 30.09], [-5.72, 4.43, 29.62], [-1.72, 6.0, 29.53], [-2.52, 7.4, 29.58], [-5.65, 4.99, 28.12], [-2.01, 3.63, 28.13], [-2.76, 7.96, 28.08], [-4.03, 5.31, 27.81], [-4.19, 7.33, 26.97], [-2.79, 4.52, 26.99], [-3.54, 10.4, 26.94], [-1.68, 5.48, 26.27], [-1.65, 8.22, 26.54], [-3.51, 3.53, 25.97], [1.01, 4.86, 44.64], [1.46, 6.5, 43.89], [-0.83, 2.84, 44.01], [-4.28, 10.43, 43.24], [0.35, 3.87, 43.58], [-6.49, 6.0, 42.98], [-6.7, 9.26, 42.85], [-0.01, 0.3, 42.41], [-0.32, 4.81, 42.35], [-5.17, 9.42, 42.33], [-0.19, 0.89, 40.91], [-1.02, 2.31, 40.96], [-5.21, 9.98, 40.81], [-6.88, 7.42, 40.41], [1.4, 4.17, 39.99], [-1.57, 3.36, 39.79], [1.81, 6.21, 39.82], [-0.37, 4.33, 39.33], [-0.06, 6.44, 39.09], [-6.37, 5.55, 38.66], [-5.91, 10.02, 38.2], [-5.36, 12.27, 37.76], [0.44, 1.8, 37.53], [0.99, 6.22, 37.1], [-6.61, 9.09, 37.05], [-1.36, 1.95, 36.9], [-5.42, 8.23, 36.35], [-7.12, 5.5, 35.99], [0.99, 3.83, 35.94], [0.27, 5.29, 35.95], [-7.07, 6.12, 34.5], [0.45, 1.29, 34.52], [0.33, 5.91, 34.47], [-1.37, 3.18, 34.11], [-5.43, 9.46, 33.56], [-0.18, 2.32, 33.41], [-5.04, 11.48, 33.36], [1.0, 3.32, 32.93], [1.31, 5.43, 32.69], [-0.88, 1.39, 32.25], [-0.42, 5.86, 31.8], [-3.98, 11.25, 31.36], [-6.41, 7.07, 31.18], [-5.82, 11.51, 30.57], [-5.24, 8.07, 30.67], [0.07, 0.96, 30.52], [0.11, 4.09, 29.93], [-1.5, 1.5, 29.66], [-5.88, 9.07, 29.53], [1.66, 4.27, 29.47], [-1.58, 2.06, 28.16], [-6.38, 6.48, 28.17], [1.65, 4.8, 27.92], [-0.1, 1.92, 27.46], [0.18, 5.7, 26.96], [-7.0, 7.43, 26.98], [0.02, 7.55, 27.37], [-5.79, 8.47, 26.61], [-5.42, 10.46, 26.42], [-7.19, 6.49, 25.69]], "largest_force_eV_per_A": 0.02}, "notes_on_the_results": {"warnings": ["Sr₂TiO₄'s bare levels, and so the dipole, are those of its partly filled plane, and may be far from a real surface's. So may the line-up, where the crystals hardly bond."]}, "run_times": ["structure search with the learned potential PET-MAD and D3 (218 atoms): 752 s on 16 vCPUs (AMD EPYC).", "r²SCAN+rVV10 potentials and edges of a bulk crystal in our DFT code, 2 runs (7 to 20 atoms): 4 to 7 s each on 16 vCPUs (AMD EPYC).", "HSE06 band edges of a bulk crystal in our DFT code, 2 runs (7 to 20 atoms): 5 to 13 s each on 16 vCPUs (AMD EPYC).", "r²SCAN+rVV10 relaxation of a slab in our DFT code, 3 runs (98 to 218 atoms): 95 to 818 s each on 16 vCPUs (AMD EPYC).", "r²SCAN+rVV10 single point of a slab in our DFT code, 3 runs (98 to 218 atoms): 58 to 196 s each on 16 vCPUs (AMD EPYC, Intel Xeon)."]}